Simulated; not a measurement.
{"series": "Adsorption of compounds of Al on fluorinated β-Ga₂O₃(010), with 2.9 terminal F and 8.7 bridging F per nm²", "what_changes": "the ligands", "about": "These values are gathered from the members' own records, and the series may have further members that aren't given here. A pair of members is compared in the methods that have both. The methods disagree on it if two put it in opposite orders, each by more than any stated margin, and it's otherwise too close to tell if one is within that margin. Signs are counted likewise. A percentage is null where the mean size is within the margin. Agreement between methods doesn't show that they're right.", "quantities": [{"quantity": "adsorption energy, in eV", "methods_and_checks": ["Plane-wave PAW DFT, with one adsorbate in a periodic slab's cell. A learned potential proposed the poses, r²SCAN+rVV10 relaxed the best, and the other functionals took its lowest structure, which they relaxed again on metals and left as it was elsewhere, so another form may be lower in them. Each value is for the lowest structure found in which the adsorbate stays whole, counted from the clean slab and the free adsorbate, and is negative for binding. A member that reacted in every start, or in effect in its lowest structure, is missing. Reactions weren't searched for and no barrier was calculated, so a member with no remark on a lower product may be only metastable too. Members can also differ in their cell, as each one's coverage shows, and unlike surfaces in their slab's thickness and in how fully they're ended."], "members": [{"member": "AlCl3", "note": "0.7 per nm²; Al bonded to the surface's F at 1.74 Å; counted from a metastable form of the clean slab; counted from the monomer, though its vapour can be largely dimers; its class is unchecked against measurements", "r²SCAN+rVV10": -2.55, "rev-vdW-DF2": -2.16, "RPBE-D3": -1.82, "HSE06-D3": -2.47, "ωB97M-V": -2.47}, {"member": "AlMe2Cl", "note": "0.7 per nm²; Al bonded to the surface's F at 1.72 Å; counted from a metastable form of the clean slab; counted from the monomer, though its vapour can be largely dimers; the search also met a lower product of a reaction, at -3.58 eV in r²SCAN+rVV10; its class is unchecked against measurements", "r²SCAN+rVV10": -2.44, "rev-vdW-DF2": -2.03, "RPBE-D3": -1.69, "HSE06-D3": -2.3, "ωB97M-V": -2.34}, {"member": "AlMe3", "note": "0.7 per nm²; Al bonded to the surface's F at 1.74 Å, with 1 Al–C bond much stretched; counted from a metastable form of the clean slab; counted from the monomer, though its vapour can be largely dimers; the search also met a lower product of a reaction, at -3.66 eV in r²SCAN+rVV10; its class is unchecked against measurements; its own record has a doubt", "rev-vdW-DF2": -1.87, "RPBE-D3": -1.66, "HSE06-D3": -2.04, "ωB97M-V": -2.11}, {"member": "AlMe2(OiPr)", "note": "0.7 per nm²; Al bonded to the surface's F at 1.79 Å, with 1 Ga–F bond of the slab opened; counted from a metastable form of the clean slab; counted from the monomer, though its vapour can be largely dimers; the search also met a lower product of a reaction, at -4.27 eV in r²SCAN+rVV10; its class is unchecked against measurements", "r²SCAN+rVV10": -3.36, "rev-vdW-DF2": -2.79, "RPBE-D3": -2.44, "HSE06-D3": -3.13, "ωB97M-V": -3.3}, {"member": "AlEt3", "note": "0.7 per nm²; Al bonded to the surface's F at 1.75 Å, with 1 Al–C bond much stretched, with 1 Ga–F bond of the slab opened; counted from a metastable form of the clean slab; counted from the monomer, though its vapour can be largely dimers; the search also met a lower product of a reaction, at -4.28 eV in r²SCAN+rVV10; its class is unchecked against measurements; its own record has a doubt", "rev-vdW-DF2": -2.69, "RPBE-D3": -2.47, "HSE06-D3": -2.95, "ωB97M-V": -2.98}]}]}